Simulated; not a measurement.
{"formula": "Cs3AlS3", "space_group": "P2_1/c", "property": "Bader charges", "method": {"name": "r²SCAN+rVV10, with Bader's analysis of the density", "program": "our DFT code", "known_error": "In our tests on over 100 crystals, our DFT code's and VASP's mean charges of an element differed by 0.01 e in the median, and by about 0.3 e at most, in perchlorates, where our DFT code's match a calculation with all the electrons."}, "notes": ["Sites are numbered by element in the order of the structure's list, and are given only where an element's atoms differ by 0.05 e or more.", "A Bader charge is not an oxidation state: in a salt it's usually smaller, and in an alloy it also counts how the atoms share the space.", "Our own script averages the atoms' charges, and gives any maximum of the density on a bond between two like atoms of a non-metal or metalloid to those atoms.", "The remaining notes are on the crystal's structure and ground state.", "The gap in r²SCAN+rVV10 is typically 20 to 30% too narrow, by our tests."], "structure": {"cell": {"a": 8.186, "b": 13.3, "c": 10.622, "beta": 126.27}, "sites": [["Cs", "4e", 0.1085, 0.1356, 0.4913], ["Cs", "4e", 0.1417, 0.0798, 0.8808], ["Cs", "4e", 0.3661, 0.6873, 0.5748], ["Al", "4e", 0.4342, 0.0557, 0.3453], ["S", "4e", 0.1564, 0.152, 0.2017], ["S", "4e", 0.3726, 0.6035, 0.8936], ["S", "4e", 0.392, 0.5549, 0.2556]], "relaxed_in": "r²SCAN+rVV10", "starting_structure": "a guess, made by putting other elements into another crystal's structure, and relaxing or resizing it with learned potentials"}, "values": {"mean_charges_e": {"Cs": 0.79, "Al": 2.32, "S": -1.57}, "charges_of_unlike_sites_e": {"S1": -1.55, "S2": -1.6, "S3": -1.55}, "mean_basin_volumes_Å3": {"Cs": 37.7, "Al": 5.3, "S": 38.2}}, "ground_state": {"method": "r²SCAN+rVV10", "program": "our DFT code", "energy_above_hull_meV_per_atom": 0, "magnetic_order": "none"}, "run_times": {"this_property": ["Our DFT code, r²SCAN+rVV10 single point with Bader charges (28 atoms, 48 k-points): 69 s on 16 vCPUs (Intel Xeon)."]}}